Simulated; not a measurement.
{"formula": "Cs3In2P3", "space_group": "P2_1/m", "property": "Bader charges", "method": {"name": "r²SCAN+rVV10, with Bader's analysis of the density", "program": "our DFT code", "known_error": "In our tests on over 100 crystals, our DFT code's and VASP's mean charges of an element differed by 0.01 e in the median, and by about 0.3 e at most, in perchlorates, where our DFT code's match a calculation with all the electrons."}, "notes": ["Sites are numbered by element in the order of the structure's list, and are given only where an element's atoms differ by 0.05 e or more.", "A Bader charge is not an oxidation state: in a salt it's usually smaller, and in an alloy it also counts how the atoms share the space.", "Our own script averages the atoms' charges, and gives any maximum of the density on a bond between two like atoms of a non-metal or metalloid to those atoms.", "The remaining notes are on the crystal's structure and ground state.", "The gap in r²SCAN+rVV10 is typically 20 to 30% too narrow, by our tests."], "values": {"mean_charges_e": {"Cs": 0.73, "In": 0.82, "P": -1.28}, "charges_of_unlike_sites_e": {"P1": -1.24, "P2": -1.29, "P3": -1.31}, "mean_basin_volumes_Å3": {"Cs": 38.1, "In": 20.9, "P": 35.9}}, "structure": {"cell": {"a": 7.987, "b": 6.364, "c": 11.021, "beta": 109.7}, "sites": [["Cs", "2e", 0.0294, 0.25, 0.146], ["Cs", "2e", 0.3514, 0.25, 0.9325], ["Cs", "2e", 0.9473, 0.25, 0.5844], ["In", "4f", 0.4841, -0.0005, 0.3415], ["P", "2e", 0.3173, 0.25, 0.465], ["P", "2e", 0.6692, 0.25, 0.2575], ["P", "2e", 0.7308, 0.25, 0.8213]], "relaxed_in": "r²SCAN+rVV10", "starting_structure": "a guess, made by putting other elements into another crystal's structure, and relaxing or resizing it with learned potentials"}, "ground_state": {"method": "r²SCAN+rVV10", "program": "our DFT code", "energy_above_hull_meV_per_atom": 0, "magnetic_order": "none"}, "run_times": {"this_property": ["Our DFT code, r²SCAN+rVV10 single point with Bader charges (16 atoms, 72 k-points): 13 s on 16 vCPUs (AMD EPYC)."]}}